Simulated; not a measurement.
{"formula": "Fr2PdF5", "space_group": "P4/mmm", "property": "magnetic ground state among collinear orders", "method": {"name": "r²SCAN", "program": "dft", "known_error": "On insulators without a U in our tests, it told rightly whether a magnet has a net moment or is an antiferromagnet in 124 of 135, missed measured ordered moments by 0.4 μB on average, and gave an order to 9 of 22 that really have none."}, "notes": ["The moments are spins alone, and a site's is that within a sphere whose radius is about 0.4 of its atom's shortest bond.", "Nearly all the compounds of Fr from which the hull is built are copies of like elements' compounds, so a missing competing phase is likelier than usual."], "caution": "Some of these results are doubtful; see the notes after them.", "values": {"magnetic_order": "antiferromagnetic", "kind_of_order_is_decided_in_this_method": true, "net_moment_μB_per_formula_unit": 0.0, "site_moments_μB": {"Pd": [0.44, -0.44]}, "list_of_orders": [{"order": "the ground state's order (spins opposed in all of the Pd–Pd pairs at 4.33 Å and half at 6.57 Å)", "energy_meV_per_magnetic_atom": -71}, {"order": "spins opposed in all of the Pd–Pd pairs at 4.33 Å and all at 6.57 Å", "energy_meV_per_magnetic_atom": -71}, {"order": "spins opposed in all of the Pd–Pd pairs at 4.33 Å and none at 6.57 Å", "energy_meV_per_magnetic_atom": -71}, {"order": "spins opposed in none of the Pd–Pd pairs at 4.33 Å and all at 6.57 Å (0.2 μB on Pd)", "energy_meV_per_magnetic_atom": -0.1}, {"order": "parallel spins (0.1 μB on Pd)", "energy_meV_per_magnetic_atom": 0}]}, "structure": {"cell": {"a": 6.559, "c": 4.345}, "sites": [["Fr", "2e", 0, 0.5, 0.5], ["Pd", "1a", 0, 0, 0], ["F", "1b", 0, 0, 0.5], ["F", "4j", 0.2116, 0.2116, 0]], "relaxed_in": "r²SCAN", "starting_structure": "a guess, made by putting other elements into another crystal's structure, with its cell estimated from like compounds, by learned potentials and a fit to DFT's volumes"}, "ground_state": {"method": "r²SCAN", "program": "dft", "energy_above_hull_meV_per_atom": 0}, "notes_on_the_results": {"notes": ["By their coarse meshes of k-points, the list's energies can be several meV off.", "Spins are opposed in all of the Pd–Pd pairs at 4.34 Å. The spins form alternating (101) layers, 3.6 Å apart. The pairs that F bridges at over 140° are Pd–F–Pd at 4.34 Å (180°), all opposed.", "This is the lowest state found from nine collinear starts. The list's distances and energies, per Pd, are from rougher runs with fewer k-points, on the structure relaxed from parallel spins. With the two compared states relaxed and with the full k-points, this state lies 53 meV per Pd below the state without moments. The list leaves out further states, from 0.0 up. In the list, the states at −0.1 and 0 are metals.", "Its bands and formation energy have no values with spin–orbit coupling, since the further runs for that didn't find the crystal's gap again, even without the coupling.", "The sizes of their spin moments in μB with the coupling, and in brackets without it, are: Pd 0.41 (0.42).", "Without a U, the gap in r²SCAN of a compound with moments on an open d shell can be several times too narrow."]}}